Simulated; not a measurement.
{"material": "amorphous Si₆₅Y₂₅La₁₀ oxynitride with 36% N", "family": "silicate, aluminate and oxynitride glasses", "design": {"Al": 0, "Mg": 0, "Sr": 0, "La": 10, "Y": 25, "Sc": 0, "Ta": 0, "Ti": 0, "nitrogen": 36}, "nominal_atomic_percent": {"Si": 25.52, "Y": 9.82, "La": 3.93, "O": 38.87, "N": 21.86}, "method": "One small cell of this glass, which a learned potential quenched from the melt. r²SCAN in the DFT code relaxed the atoms without spin, in a cell whose volume the potential had set, and HSE06 was run on the result. A gap lies between a cell's highest filled and lowest empty levels at Γ, so tail and defect states count. The formation energy is from the elements' crystals and O₂ and N₂ molecules, with no correction. The quench is many orders of magnitude faster than any real melt's, and the glass has no hydrogen or pores, so a deposited film may be denser or lighter. This composition may crystallise, unmix or lose nitrogen when it is really melted.", "check_against_measurements": "None of these values has been checked against measurements.", "atoms_in_the_cell": {"La": 3, "N": 17, "O": 31, "Si": 20, "Y": 8}, "shows_crystalline_order": false, "formation_energy_ev_per_atom": -2.534, "r2scan_gap_ev": 3.632, "hse06_gap_ev": 4.706, "relaxation": {"converged": true, "steps": 5, "energy_change_ev": -0.126, "largest_force_left_ev_per_angstrom": 0.063}, "structure_from_the_learned_potential": {"cubic_cell_side_angstrom": 10.148, "positions_angstrom": {"La": [[9.435, 0.75, 8.502], [5.062, 2.237, 6.202], [3.616, 6.184, 3.3]], "N": [[7.84, 5.964, 6.06], [2.711, 2.479, 6.956], [2.852, 9.987, 4.473], [7.12, 2.389, 9.873], [2.335, 8.184, 2.116], [5.082, 9.889, 6.306], [7.383, 7.723, 0.463], [3.203, 8.887, 9.418], [2.502, 4.032, 9.123], [4.296, 1.694, 9.021], [7.285, 3.579, 4.944], [7.54, 8.436, 7.658], [5.911, 9.692, 8.917], [0.445, 1.226, 5.926], [9.494, 1.533, 0.765], [0.555, 9.249, 4.152], [1.698, 3.169, 1.601]], "O": [[8.984, 7.17, 3.257], [2.138, 6.793, 8.035], [5.313, 0.299, 3.668], [9.375, 6.595, 8.183], [4.777, 7.535, 1.446], [1.764, 9.224, 6.958], [5.562, 6.892, 8.873], [8.02, 4.981, 9.959], [1.346, 5.186, 3.49], [8.028, 9.51, 4.14], [4.845, 7.972, 4.235], [9.428, 3.165, 8.549], [9.468, 7.887, 5.82], [4.308, 10.046, 1.056], [0.785, 5.457, 0.279], [7.23, 0.302, 1.468], [6.195, 5.08, 2.789], [0.571, 4.054, 6.055], [9.814, 3.182, 3.568], [5.249, 4.238, 9.373], [4.931, 3.059, 3.944], [7.425, 2.574, 2.591], [5.199, 4.864, 6.303], [1.612, 1.522, 9.541], [1.676, 0.663, 2.07], [7.456, 0.892, 6.79], [4.935, 2.705, 1.314], [7.121, 3.769, 7.592], [3.367, 5.328, 1.217], [2.129, 2.76, 4.3], [0.495, 8.736, 9.223]], "Si": [[4.407, 0.017, 9.493], [1.879, 8.385, 8.395], [0.961, 1.719, 0.957], [1.432, 2.647, 5.866], [2.119, 4.549, 0.559], [6.627, 8.128, 9.161], [1.193, 3.594, 3.204], [9.236, 8.42, 4.272], [5.404, 2.724, 9.946], [1.828, 9.447, 3.068], [6.403, 3.605, 3.454], [2.739, 2.43, 8.643], [6.844, 4.667, 6.233], [4.538, 9.484, 4.772], [7.861, 1.723, 1.178], [6.475, 9.77, 7.242], [8.485, 7.204, 6.956], [7.94, 3.66, 9.028], [3.527, 8.505, 0.982], [1.393, 9.973, 5.535]], "Y": [[0.608, 4.927, 8.102], [6.08, 5.749, 0.678], [4.075, 5.582, 8.074], [3.82, 1.634, 2.713], [9.285, 5.225, 4.446], [8.547, 1.548, 4.668], [6.543, 8.821, 2.472], [9.503, 7.101, 0.256]]}}, "structure_relaxed_by_dft": {"cubic_cell_side_angstrom": 10.148, "positions_angstrom": {"La": [[9.409, 0.717, 8.518], [5.018, 2.21, 6.202], [3.614, 6.237, 3.275]], "N": [[7.811, 5.952, 6.05], [2.69, 2.44, 6.972], [2.864, 10.021, 4.486], [7.113, 2.387, 9.882], [2.357, 8.208, 2.128], [5.087, 9.894, 6.299], [7.389, 7.723, 0.457], [3.199, 8.893, 9.409], [2.501, 4.02, 9.14], [4.279, 1.685, 9.022], [7.288, 3.577, 4.946], [7.524, 8.41, 7.647], [5.928, 9.691, 8.912], [0.438, 1.239, 5.9], [9.481, 1.524, 0.812], [0.574, 9.242, 4.174], [1.701, 3.182, 1.624]], "O": [[8.982, 7.192, 3.261], [2.147, 6.798, 7.974], [5.305, 0.299, 3.662], [9.361, 6.574, 8.168], [4.777, 7.553, 1.436], [1.767, 9.249, 6.961], [5.546, 6.906, 8.867], [8.028, 4.97, 9.958], [1.325, 5.2, 3.494], [8.052, 9.519, 4.166], [4.838, 7.977, 4.244], [9.426, 3.154, 8.542], [9.47, 7.856, 5.824], [4.325, 10.05, 1.033], [0.812, 5.476, 0.289], [7.207, 0.3, 1.455], [6.233, 5.093, 2.788], [0.583, 4.066, 6.056], [9.829, 3.173, 3.589], [5.253, 4.23, 9.339], [4.926, 3.092, 3.93], [7.407, 2.591, 2.579], [5.189, 4.822, 6.326], [1.597, 1.508, 9.579], [1.684, 0.671, 2.091], [7.472, 0.875, 6.809], [4.938, 2.735, 1.295], [7.124, 3.754, 7.598], [3.393, 5.337, 1.193], [2.15, 2.788, 4.322], [0.496, 8.705, 9.196]], "Si": [[4.416, 0.015, 9.473], [1.885, 8.373, 8.374], [0.955, 1.724, 0.994], [1.425, 2.656, 5.871], [2.129, 4.552, 0.573], [6.628, 8.124, 9.157], [1.198, 3.61, 3.226], [9.244, 8.419, 4.29], [5.394, 2.725, 9.927], [1.841, 9.46, 3.083], [6.408, 3.621, 3.454], [2.718, 2.415, 8.664], [6.836, 4.643, 6.246], [4.542, 9.484, 4.768], [7.839, 1.722, 1.188], [6.477, 9.752, 7.231], [8.47, 7.184, 6.948], [7.944, 3.65, 9.026], [3.534, 8.529, 0.974], [1.415, 9.989, 5.537]], "Y": [[0.606, 4.912, 8.112], [6.088, 5.743, 0.659], [4.085, 5.585, 8.07], [3.834, 1.646, 2.694], [9.246, 5.22, 4.431], [8.554, 1.552, 4.688], [6.554, 8.816, 2.475], [9.485, 7.08, 0.208]]}}, "run_times": ["a learned potential's quench at 7 K/ps in LAMMPS, 4 melts to a run, 4 runs (397 to 400 atoms): 3,405 to 3,436 s each on 4 vCPUs (AMD EPYC).", "a learned potential's quench of 6 small cells in LAMMPS (79 atoms): 162 s on 4 vCPUs (AMD EPYC).", "r²SCAN relaxation, 6 runs (79 atoms): 19 to 57 s each on 16 vCPUs (AMD EPYC).", "r²SCAN single point, 6 runs (79 atoms): 6 to 9 s each on 16 vCPUs (AMD EPYC).", "HSE06 single point, 6 runs (79 atoms): 12 to 19 s each on 16 vCPUs (AMD EPYC, Intel Xeon)."]}